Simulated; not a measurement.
{"property": "nucleation of a metal on a surface: a small cluster, flat against heaped", "metal": "Ag", "atoms": 3, "substrate": "bare TiC(100)", "series": ["Ag clusters on bare TiC(100), by the number of atoms", "Clusters of 3 atoms on bare TiC(100), by the metal", "Clusters of 3 Ag atoms, by the substrate"], "slab": "The slab was cut from the bulk crystal, with 4 atomic layers. The lowest 2 are held at the bulk's places. Its cell has 104 atoms. ", "method": "Plane-wave PAW DFT, with a dipole correction, a 3×3 k-mesh and 0.15 eV of Gaussian smearing, from which the energies are extrapolated to none. r²SCAN+rVV10 (cutoff 450 eV) chose the structures. RPBE (420 eV) and PBEsol (420 eV) relaxed those again wherever they give a value, with no wider search. All are on r²SCAN+rVV10's lattice. In the DFT code each final energy had a search for lower electronic states with collinear spins, which doesn't try every magnetic order. There is no spin–orbit, zero-point or thermal term, and no vibrations were calculated. The free atom is in each method's lowest state, which needn't be the real atom's.", "search": "The learned potentials PET-MAD-S v1.6.0 and PET-OMat-S v1.0.0 (with D3) and a third one relaxed 370 random, grown and altered starts, and any that split or came within 4.3 Å of its periodic image was dropped. r²SCAN+rVV10 at 450 eV on a 2×2 k-mesh shifted off Γ began to relax 12 of their low structures, and went on with 5, of which 3 had the full settings. A potential also chose some of the relaxations' steps, but every structure here ends on DFT's own forces (at most 0.06 eV/Å, or 0.08 in the other relaxed methods).", "definitions": "A cluster is heaped if an atom sits on top of others, or stands over 1.2 Å above one and clearly further from the slab, so an upright one counts. Any other is called flat, and can be tilted, puckered or even three-dimensional. Either may be a saddle. One under which a bond of the slab has parted counts apart, as reacted. Reactions, alloying and defects weren't searched for. But for their difference, the energies are of the lower of flat and heaped, and a positive binding is a gain.", "known_errors": "This method missed our own marks against measurements. In r²SCAN+rVV10, dimers' binding on metals had a median error of 47% (0.09 eV; always guessing the measured median gives 34%), too strong in 6 of 14, with the right sign in 10 of 11 changes over 0.1 eV. Lone atoms' binding, nearly all on metals, had a median error of 26% (0.53 eV; always guessing the measured median gives 15%), too strong in 21 of 26, with the right sign in 48 of 62 changes over 0.1 eV. Whether the flat cluster of six is the lower gave the observed wetting in 50 of 59 pairs, and wrongly said 'wets' in 9 and 'does not wet' in 0, while guessing that metals alone are wetted gets 50. No nitride, silica or passivated face was among these. A search of twice the effort from another seed, on 25 random pairs of this sort, ended over 0.1 eV lower for 8 of 129 structures and as much higher for 1 (by at most 1.2 eV, or 11% of that one's binding against free atoms). It found 6 forms that the first hadn't, and missed 3. With a denser mesh (and a metal one layer thicker) or a wider sheet, the binding per atom of 12 clusters of four against free atoms moved by at most 0.09 eV (2%). Heaped less flat moved by at most 0.11 eV (10% of its mean size), but for one case whose new search missed the lowest heap, by 2.0 eV.", "energies_eV": {"heaped less flat, for the whole cluster (positive if flat is lower)": {"r²SCAN+rVV10": 0.06, "RPBE": -0.34, "PBEsol": 0.04}, "binding per atom, against lone adatoms": {"r²SCAN+rVV10": 0.49, "RPBE": 0.5, "PBEsol": 0.49}, "binding of the last atom, against a lone adatom": {"r²SCAN+rVV10": 0.96, "RPBE": 1.15, "PBEsol": 1.0}, "energy per atom over the bulk metal": {"r²SCAN+rVV10": 0.86, "RPBE": 0.49, "PBEsol": 0.78}, "binding per atom, against free atoms": {"r²SCAN+rVV10": 2.31, "RPBE": 1.53, "PBEsol": 2.31}}, "agreement_on_the_sign": {"heaped less flat, for the whole cluster (positive if flat is lower)": "the methods disagree", "binding per atom, against lone adatoms": "all 3 methods agree"}, "structures_in_r²SCAN+rVV10": {"surface_cell_ang": [[11.02, 0.0], [0.0, 11.02]], "flat": {"shape": "planar", "raised_atoms": 0, "distances_between_neighbours_ang": [2.7, 2.7, 2.8], "each_atom's_nearest_in_the_slab_ang": ["C 2.34", "C 2.34", "C 2.19"], "heights_over_the_clean_slab's_highest_atom_but_H_ang": [2.23, 2.23, 2.16], "largest_move_of_a_slab_atom_but_H_ang": 0.06, "bader_charge_e": 0.13, "atoms'_Hirshfeld_moments_muB": [0.0, 0.0, 0.0], "moment_of_the_cell_muB": 0.0, "work_function_eV": 4.14, "binding_within_the_cluster_lifted_off_and_frozen_eV": 2.83, "binding_of_that_frozen_cluster_to_the_slab_eV": 4.09, "distance_to_its_periodic_image_ang": 8.3, "atoms_from_its_middle_ang": ["Ag -1.03 1.22 0.02", "Ag -0.48 -1.52 0.02", "Ag 1.51 0.30 -0.05"], "nearest_slab_atoms_ang": ["C 1.69 0.34 -2.23", "C -0.06 -2.24 -2.16", "C -0.91 2.05 -2.16", "Ti -0.49 -0.10 -2.31", "Ti -2.19 -2.65 -2.32", "Ti -3.04 1.61 -2.32", "Ti 2.10 -1.81 -2.32", "Ti 1.24 2.48 -2.32", "C -2.61 -0.52 -2.21", "Ti 3.78 0.76 -2.32"]}, "heaped": {"shape": "planar", "raised_atoms": 1, "distances_between_neighbours_ang": [2.65, 2.65, 2.72], "each_atom's_nearest_in_the_slab_ang": ["C 4.69", "C 2.16", "C 2.16"], "heights_over_the_clean_slab's_highest_atom_but_H_ang": [4.42, 2.15, 2.15], "largest_move_of_a_slab_atom_but_H_ang": 0.04, "bader_charge_e": 0.13, "atoms'_Hirshfeld_moments_muB": [0.0, 0.0, 0.0], "moment_of_the_cell_muB": 0.0, "work_function_eV": 3.9, "binding_within_the_cluster_lifted_off_and_frozen_eV": 2.86, "binding_of_that_frozen_cluster_to_the_slab_eV": 4.0, "distance_to_its_periodic_image_ang": 8.9, "atoms_from_its_middle_ang": ["Ag 0.00 0.00 1.51", "Ag -1.13 0.76 -0.76", "Ag 1.13 -0.75 -0.76"], "nearest_slab_atoms_ang": ["C 1.30 -0.86 -2.91", "C -1.29 0.87 -2.91", "Ti -0.87 -1.30 -3.02", "Ti 0.87 1.31 -3.02", "Ti -3.41 0.43 -3.02", "Ti 1.71 -2.98 -3.02", "Ti 3.42 -0.42 -3.02", "Ti -1.70 2.99 -3.02"]}}, "lone_adatom": {"binding_against_the_free_atom_eV": {"r²SCAN+rVV10": 1.82, "RPBE": 1.02, "PBEsol": 1.82}, "in_r²SCAN+rVV10": {"each_atom's_nearest_in_the_slab_ang": ["C 2.09"], "heights_over_the_clean_slab's_highest_atom_but_H_ang": [2.11], "largest_move_of_a_slab_atom_but_H_ang": 0.03, "bader_charge_e": 0.19, "atoms'_Hirshfeld_moments_muB": [0.0], "moment_of_the_cell_muB": 0.0, "work_function_eV": 3.76}}, "free_atom's_unpaired_electrons": {"r²SCAN+rVV10": 1.0, "RPBE": 1.0, "PBEsol": 1.0}, "bulk_metal_cohesive_energy_eV": {"r²SCAN+rVV10": 3.17, "RPBE": 2.02, "PBEsol": 3.09}, "clean_slab_in_r²SCAN+rVV10": {"work_function_eV": 4.5}, "other_runs": "Those of the lone adatom, the clean slab and the other references are in this pair's record of two atoms, and each smaller cluster's in its own.", "run_times": ["relaxations with a learned potential, and not DFT, 4 runs (107 atoms): 1 to 12 s each on one shared H100.", "search for a cluster's structures on the learned potential PET-MAD-S v1.6.0 (107 atoms): 378 s on 8 vCPUs (AMD EPYC).", "search for a cluster's structures on the learned potential PET-OMat-S v1.0.0 (107 atoms): 351 s on 8 vCPUs (AMD EPYC).", "r²SCAN+rVV10 points of a first look at a cluster, in the DFT code, 5 runs (107 atoms): 93 to 230 s each on 8 vCPUs (AMD EPYC, AMD EPYC 9755, Intel Xeon).", "r²SCAN+rVV10 points of a first look at a cluster (first steps chosen on PET-MAD-S v1.6.0, corrected to them), in the DFT code, 4 runs (107 atoms): 128 to 289 s each on 8 vCPUs (AMD EPYC, AMD EPYC 9755, Intel Xeon).", "r²SCAN+rVV10 points of a first look at a cluster (first steps chosen on PET-OMat-S v1.0.0, corrected to them), in the DFT code, 3 runs (107 atoms): 94 to 108 s each on 8 vCPUs (AMD EPYC 9755, Intel Xeon).", "r²SCAN+rVV10 points that relax a cluster, with the search for lower states (first steps chosen on PET-MAD-S v1.6.0, corrected to them), in the DFT code (107 atoms): 463 s on 32 vCPUs (AMD EPYC).", "r²SCAN+rVV10 points that relax a cluster, with the search for lower states (first steps chosen on PET-OMat-S v1.0.0, corrected to them), in the DFT code (107 atoms): 321 s on 32 vCPUs (AMD EPYC).", "r²SCAN+rVV10 points that relax a cluster, with the search for lower states, in the DFT code (107 atoms): 634 s on 32 vCPUs (AMD EPYC).", "RPBE points that relax a cluster, with the search for lower states (first steps chosen on PET-MAD-S v1.6.0, corrected to them), in the DFT code (107 atoms): 194 s on 32 vCPUs (AMD EPYC).", "PBEsol points that relax a cluster, with the search for lower states (first steps chosen on PET-MAD-S v1.6.0, corrected to them), in the DFT code (107 atoms): 326 s on 32 vCPUs (AMD EPYC).", "r²SCAN+rVV10 single points of a cluster lifted off its slab, with the search for lower states, in the DFT code, 2 runs (3 atoms): 35 to 77 s each on 8 vCPUs (AMD EPYC).", "RPBE points that relax a cluster, with the search for lower states, in the DFT code (107 atoms): 1,068 s on 32 vCPUs (Intel Xeon).", "PBEsol points that relax a cluster, with the search for lower states, in the DFT code (107 atoms): 242 s on 32 vCPUs (Intel Xeon)."]}